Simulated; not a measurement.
{"formula": "Bi3ScTi3O12", "space_group": "Pc", "property": "Bader charges", "method": {"name": "r²SCAN, with Bader's analysis of the density", "program": "our DFT code", "known_error": "In our tests on over 100 crystals, our DFT code's and VASP's mean charges of an element differed by 0.01 e in the median, and by about 0.3 e at most, in perchlorates, where our DFT code's match a calculation with all the electrons."}, "notes": ["Sites are numbered by element in the order of the structure's list, and are given only where an element's atoms differ by 0.05 e or more.", "A Bader charge is not an oxidation state: in a salt it's usually smaller, and in an alloy it also counts how the atoms share the space.", "Our own script averages the atoms' charges, and gives any maximum of the density on a bond between two like atoms of a non-metal or metalloid to those atoms.", "The values leave out spin–orbit coupling."], "values": {"mean_charges_e": {"Bi": 2.0, "Sc": 2.12, "Ti": 2.31, "O": -1.25}, "charges_of_unlike_sites_e": {"O1": -1.23, "O2": -1.23, "O3": -1.17, "O4": -1.25, "O5": -1.27, "O6": -1.28, "O7": -1.22, "O8": -1.29, "O9": -1.33, "O10": -1.33, "O11": -1.25, "O12": -1.18}, "mean_basin_volumes_Å3": {"Bi": 17.6, "Sc": 8.7, "Ti": 7.1, "O": 12.8}}, "structure": {"cell": {"a": 16.741, "b": 5.274, "c": 5.402, "beta": 98.08}, "sites": [["Bi", "2a", 0, 0.2319, 0], ["Bi", "2a", 0.1568, 0.2664, 0.5641], ["Bi", "2a", 0.4557, 0.252, 0.7017], ["Sc", "2a", 0.7243, 0.2527, 0.8645], ["Ti", "2a", 0.3254, 0.2511, 0.0946], ["Ti", "2a", 0.5934, 0.2506, 0.224], ["Ti", "2a", 0.8322, 0.257, 0.3633], ["O", "2a", 0.0785, 0.0067, 0.765], ["O", "2a", 0.0809, 0.4937, 0.2697], ["O", "2a", 0.2207, 0.2968, 0.0505], ["O", "2a", 0.3409, 0.0486, 0.7925], ["O", "2a", 0.363, 0.4681, 0.3797], ["O", "2a", 0.4785, 0.1642, 0.1183], ["O", "2a", 0.5678, 0.4573, 0.4683], ["O", "2a", 0.62, 0.0557, 0.8953], ["O", "2a", 0.7046, 0.3754, 0.2333], ["O", "2a", 0.788, 0.0472, 0.6144], ["O", "2a", 0.835, 0.4324, 0.0331], ["O", "2a", 0.9361, 0.1754, 0.4073]], "relaxed_in": "r²SCAN", "starting_structure": "a guess, made by putting other elements into another crystal's structure, and relaxing or resizing it with learned potentials"}, "ground_state": {"method": "r²SCAN", "program": "our DFT code", "energy_above_hull_meV_per_atom": 8, "magnetic_order": "none"}, "notes_on_the_results": {"notes": ["The remaining notes are on the crystal's structure and ground state.", "Without spin–orbit coupling, a wide gap in r²SCAN of an oxide of Bi is typically within about 10% of the measured edge of absorption."]}, "run_times": {"this_property": ["Our DFT code, r²SCAN single point with Bader charges (38 atoms, 84 k-points): 38 s on 16 vCPUs (AMD EPYC)."]}}